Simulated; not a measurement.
{"material": "Pm-3m ZrRh₃(111) on C2/m Y₂Si₂O₇(110)", "family": "metals on semiconductors and insulators", "design": {"substrate": "Y2Si2O7", "film": "ZrRh3", "fit": 1}, "method": "One abrupt interface between two stoichiometric slabs in vacuum, at 0 K, with the film strained to the substrate. Indices are on the axes of each space group's standard setting. Each crystal was relaxed beforehand in r²SCAN+rVV10 in VASP. The learned potential PET-MAD ranked its faces and endings, and with D3 chose the arrangement, and but for magnetic metals and some other magnets set the film's thinning and inner displacements and each slab's far face, which DFT holds as they are. r²SCAN+rVV10 in our DFT code (PAW, 480 eV, dipole correction) relaxed up to 6 Å on each side of the interface, and the same atoms of each slab alone, for up to three pairs of endings. The values are those of the pair with the highest work of separation less the cost of its two cuts, which is the potential's less what the bare slabs gain in DFT. Band edges are those of the unstrained bulk crystals in HSE06, plus any spin–orbit shift from r²SCAN in VASP, lined up by the atoms' potentials in each slab's middle, and followed to the interface along any field there.", "check_against_measurements": {"summary": "The barriers were compared with published measurements on 249 pairs, whatever face was measured and with a pair's two barriers related by its measured gap, and were 0.45 eV off for electrons and 0.53 for holes (root mean square), with the largest misses on wide gaps. Their differences between two substrates under one metal beat predicting none, though for electrons only narrowly without the gaps of over 5 eV, but those between two metals on one substrate didn't: they were 0.44 eV off against 0.38, though 70% of those measured at 0.2 eV or more had the right sign. The works were compared with those of 62 pairs, mostly from liquid drops on ceramics or glass and then raised by 28% (the median by which the solid metals' calculated surface energies exceed their liquids' measured surface tensions), and were 0.76 J/m² too high on average, most of all on nitrides, SiC and diamond, and their differences were worse than predicting none (1.04 against 0.54 J/m²). The dipole is unchecked. Where two metals' barriers were calculated to differ by 0.65 eV or more, the measured difference was typically a third of that, so a ranking of metals is the calculation's, and may not hold in real contacts. The 25 electron barriers that were calculated at 0.6 eV or less, with 1.5 eV or more for holes, were 0.5 eV too low on average. About a fifth of the library was added after this comparison: most of its magnets, ordered alloys and semimetals, every crystal of over 24 atoms, and those with Pr, Nd or a noble gas. Eleven electron barriers with those metals, seven of them Cr's, were then 0.77 eV off, or 0.43 without Cr on BN, which was 2.2 eV too low. Three more were stopped unfinished.", "properties": {"electron barrier": {"bar": "missed, with an error in a change of substrate of 0.63 eV, against a bar of 0.40 and 1.31 for predicting no change", "least_change_taken_as_resolved": "0.65 eV"}, "hole barrier": {"bar": "missed, with an error in a change of substrate of 0.80 eV, against a bar of 0.40 and 1.71 for predicting no change", "least_change_taken_as_resolved": "0.8 eV"}}, "failed": {"a barrier's change between two metals on one substrate": "an error of 0.44 eV, against a bar of 0.40 and 0.38 for predicting no change", "work of separation": "an error in a change of 1.04 J/m², against a bar of 0.45 and 0.54 for predicting no change"}}, "known_limit": "Against measurements of liquid metals on crystals with a gap, this method's works of separation did worse than predicting no change. They are those of ideal, clean faces, and can be many times the measured ones, above all on diamond, SiC and nitrides.", "warnings": ["Nothing tests how far the two crystals would react in time, or whether this interface could be grown. Other faces, endings or oxygen contents can give very different values."], "substrate": {"formula": "Y2Si2O7", "space_group": "C2/m", "lattice_lengths_A": [6.876, 8.965, 4.718], "face": "(110)", "cells_in_the_ending": 1, "outer_planes_before_relaxing": "O₂, Y at 0.4 Å, Si at 0.9 Å, O at 1.6 Å", "on_the_relaxed_bare_face": "each element's outermost atom lies at a depth of 0.0 Å for O, 0.6 Å for Y and 0.9 Å for Si", "hse06_gap_eV": 6.62, "r2scan_rvv10_gap_without_spin_orbit_coupling_eV": 5.37, "spin_orbit_coupling_included": true, "bare_ionisation_energy_eV": 7.84, "bare_electron_affinity_eV": 1.22}, "film": {"formula": "ZrRh3", "space_group": "Pm-3m", "lattice_lengths_A": [3.922, 3.922, 3.922], "face": "(111)", "cells_in_the_ending": 1, "outer_planes_before_relaxing": "ZrRh₃, ZrRh₃ at 2.3 Å", "on_the_relaxed_bare_face": "each element's outermost atom lies at a depth of 0.0 Å for Rh and 0.1 Å for Zr", "note": "The lattice lengths are the unstrained crystal's, and the bare levels the strained film's.", "bare_work_function_eV": 4.56}, "fit": "3 cells of ZrRh₃(111) on 3 of Y₂Si₂O₇(110), with [10-1] along [1-10], in 79.3 Å² and 204 atoms; the film is strained by +4.0% and −4.6% in the plane and +0.5% along its normal", "values": {"electron_barrier_eV": 2.43, "hole_barrier_eV": 4.19, "work_of_separation_J_per_m2": 1.55, "shortest_distance_across_A": 2.19, "interface_dipole_eV": 0.91}, "standard_errors": {}, "definitions": {"electron_barrier_eV": "The substrate's conduction edge less the Fermi level.", "hole_barrier_eV": "The Fermi level less the substrate's valence edge.", "work_of_separation_J_per_m2": "The energy to part the interface into two relaxed slabs, with the film still strained.", "shortest_distance_across_A": "The shortest distance between an atom of the substrate and one of the film.", "interface_dipole_eV": "How far joining raises the film's levels against the substrate's, from where a common vacuum level puts them."}, "search": ["the learned potential PET-MAD, with D3's dispersion, relaxed 32 placings, and has a work of separation of 1.65 J/m² for this one", "Y₂Si₂O₇ ends, before relaxing and in one cell of its face, in O₂, Y at 0.4 Å, Si at 0.9 Å, O at 1.6 Å", "ZrRh₃ ends, before relaxing and in one cell of its face, in ZrRh₃, ZrRh₃ at 2.3 Å"], "other_endings": [], "bonding": "shortest distance across 2.19 Å (Rh–O, the film's atom first); contacts within 1.17 times their covalent radii and 0.7 Å of both atoms' shortest: Rh–O 1.3 per nm² at 2.19 Å, Zr–O 5.0 per nm² at 2.21–2.32 Å, Rh–Y 7.6 per nm² at 2.76–3.42 Å, Zr–Si 1.3 per nm² at 2.91 Å", "structure": {"cell_A": [[-0.699, 5.606, 0.0], [-14.153, 0.0, 0.0], [0.0, 0.0, 48.0]], "symbols": "O O Y Si O O O Si Y O O O O Y Si O O O Si Y O O O O Y Si O O O Si Y O O O O Y Si O O O Si Y O O O O Y Si O O O Si Y O O O O Y Si O O O Si Y O O O O Y Si O O O Si Y O O O O Y Si O O O Si Y O O O O Y Si O O O Si Y O O O O Y Si O O O Si Y O O O O Y Si O O O Si Y O O O O Y Si O O O Si Y O O Zr Rh Rh Rh Zr Rh Rh Rh Zr Rh Rh Rh Zr Rh Rh Rh Zr Rh Rh Rh Zr Rh Rh Rh Zr Rh Rh Rh Zr Rh Rh Rh Zr Rh Rh Rh Zr Rh Rh Rh Zr Rh Rh Rh Zr Rh Rh Rh Zr Rh Rh Rh Zr Rh Rh Rh Zr Rh Rh Rh Zr Rh Rh Rh Zr Rh Rh Rh Zr Rh Rh Rh", "substrate_atoms": 132, "positions_from_the_learned_potential_A": [[-6.6, 0.4, 7.35], [-9.83, 2.73, 7.09], [-8.3, 4.12, 7.7], [-5.94, 1.7, 8.04], [-7.07, 2.68, 8.76], [-4.98, 1.18, 9.29], [-8.99, 4.53, 9.71], [-9.17, 0.11, 10.41], [-7.54, 3.09, 10.91], [-6.39, 5.03, 11.21], [-8.26, 1.02, 11.41], [-6.1, 2.36, 12.56], [-8.69, 4.02, 12.59], [-6.82, 0.29, 12.99], [-5.17, 3.36, 13.46], [-6.1, 4.51, 14.17], [-9.17, 2.48, 14.63], [-7.54, 0.45, 15.1], [-8.46, 1.6, 15.81], [-6.82, 4.67, 16.28], [-4.94, 0.94, 16.68], [-7.54, 2.6, 16.71], [-5.4, 3.93, 17.94], [-7.99, 5.58, 17.97], [-6.12, 1.85, 18.37], [-9.19, 4.93, 18.84], [-9.41, 0.46, 19.55], [-8.48, 4.04, 20.02], [-6.84, 2.02, 20.48], [-7.76, 3.16, 21.19], [-5.42, 0.63, 21.66], [-8.96, 2.51, 22.06], [-6.84, 4.16, 22.09], [-9.42, 5.5, 23.21], [-6.53, 1.44, 23.54], [-5.37, 3.42, 23.73], [-7.79, 0.72, 24.26], [-8.67, 1.84, 25.06], [-8.04, 5.05, 25.24], [-5.75, 3.91, 25.85], [-7.01, 4.74, 26.49], [-9.38, 2.27, 27.13], [-7.61, 3.6, 27.53], [-5.97, 0.55, 27.14], [-1.88, 0.4, 7.35], [-5.11, 2.73, 7.09], [-3.58, 4.12, 7.7], [-1.22, 1.7, 8.04], [-2.35, 2.68, 8.76], [-0.27, 1.18, 9.29], [-4.28, 4.53, 9.71], [-4.45, 0.11, 10.41], [-2.83, 3.09, 10.91], [-1.68, 5.03, 11.21], [-3.54, 1.02, 11.41], [-1.38, 2.36, 12.56], [-3.97, 4.02, 12.59], [-2.1, 0.29, 12.99], [-0.45, 3.36, 13.46], [-1.38, 4.51, 14.17], [-4.46, 2.48, 14.63], [-2.82, 0.45, 15.1], [-3.74, 1.6, 15.81], [-2.1, 4.67, 16.28], [-0.22, 0.94, 16.68], [-2.82, 2.6, 16.71], [-0.68, 3.93, 17.94], [-3.27, 5.58, 17.97], [-1.4, 1.85, 18.37], [-4.47, 4.93, 18.84], [-4.7, 0.46, 19.55], [-3.76, 4.04, 20.02], [-2.12, 2.02, 20.48], [-3.04, 3.16, 21.19], [-0.7, 0.63, 21.66], [-4.24, 2.51, 22.06], [-2.12, 4.16, 22.09], [-4.66, 5.5, 23.19], [-1.82, 1.53, 23.44], [-0.66, 3.45, 23.75], [-3.07, 0.82, 24.18], [-3.93, 1.96, 24.96], [-3.2, 5.29, 25.22], [-1.03, 4.11, 25.93], [-2.32, 4.92, 26.54], [-4.69, 2.33, 27.01], [-3.09, 3.84, 27.46], [-1.41, 0.73, 27.36], [-11.32, 0.4, 7.35], [-0.39, 2.73, 7.09], [-13.02, 4.12, 7.7], [-10.65, 1.7, 8.04], [-11.79, 2.68, 8.76], [-9.7, 1.18, 9.29], [-13.71, 4.53, 9.71], [-13.89, 0.11, 10.41], [-12.26, 3.09, 10.91], [-11.11, 5.03, 11.21], [-12.97, 1.02, 11.41], [-10.81, 2.36, 12.56], [-13.41, 4.02, 12.59], [-11.53, 0.29, 12.99], [-9.89, 3.36, 13.46], [-10.81, 4.51, 14.17], [-13.89, 2.48, 14.63], [-12.25, 0.45, 15.1], [-13.18, 1.6, 15.81], [-11.53, 4.67, 16.28], [-9.66, 0.94, 16.68], [-12.25, 2.6, 16.71], [-10.11, 3.93, 17.94], [-12.71, 5.58, 17.97], [-10.83, 1.85, 18.37], [-13.91, 4.93, 18.84], [-14.13, 0.46, 19.55], [-13.19, 4.04, 20.02], [-11.55, 2.02, 20.48], [-12.48, 3.16, 21.19], [-10.13, 0.63, 21.66], [-13.68, 2.51, 22.06], [-11.55, 4.16, 22.09], [-14.13, 5.53, 23.26], [-11.3, 1.58, 23.41], [-10.03, 3.41, 23.74], [-12.51, 0.87, 24.21], [-13.41, 1.96, 25.05], [-12.49, 5.38, 25.2], [-10.64, 3.64, 25.89], [-11.67, 4.76, 26.44], [-14.18, 2.49, 27.1], [-12.65, 4.04, 27.51], [-10.28, 0.27, 27.37], [-0.97, 4.0, 40.87], [-12.31, 0.25, 40.88], [-0.62, 1.18, 40.88], [-12.66, 3.03, 40.91], [-13.22, 1.56, 38.69], [-1.89, 5.3, 38.68], [-13.57, 4.36, 38.68], [-1.54, 2.51, 38.68], [-12.02, 4.74, 36.42], [-14.14, 2.87, 36.42], [-11.67, 1.94, 36.42], [-13.79, 0.07, 36.42], [-0.92, 4.15, 34.15], [-12.24, 0.43, 34.18], [-0.58, 1.35, 34.16], [-12.59, 3.24, 34.16], [-13.18, 1.7, 31.95], [-1.85, 5.4, 31.84], [-13.48, 4.57, 31.93], [-1.53, 2.59, 31.86], [-2.03, 1.03, 29.57], [-14.07, 3.06, 29.83], [-11.61, 2.14, 29.71], [-13.65, 0.26, 29.72], [-10.17, 2.13, 40.87], [-8.06, 3.99, 40.88], [-10.52, 4.92, 40.88], [-7.71, 1.16, 40.91], [-8.97, 5.3, 38.69], [-11.1, 3.43, 38.68], [-8.62, 2.49, 38.68], [-10.74, 0.64, 38.68], [-7.07, 2.87, 36.42], [-9.19, 1.0, 36.42], [-6.72, 0.07, 36.42], [-9.54, 3.81, 36.42], [-10.13, 2.3, 34.15], [-7.99, 4.17, 34.16], [-10.47, 5.1, 34.15], [-7.65, 1.38, 34.17], [-8.9, 5.49, 31.93], [-11.05, 3.62, 31.88], [-8.56, 2.69, 31.91], [-10.71, 0.79, 31.88], [-11.92, 5.0, 29.37], [-9.08, 1.22, 29.78], [-6.61, 0.35, 29.7], [-9.52, 4.03, 29.72], [-5.22, 0.26, 40.87], [-3.11, 2.12, 40.88], [-5.57, 3.05, 40.88], [-3.46, 4.9, 40.91], [-4.02, 3.43, 38.69], [-6.15, 1.56, 38.68], [-3.67, 0.63, 38.68], [-6.49, 4.38, 38.68], [-2.12, 1.0, 36.42], [-4.94, 4.74, 36.42], [-2.46, 3.81, 36.42], [-4.59, 1.94, 36.42], [-5.17, 0.43, 34.18], [-3.04, 2.29, 34.15], [-5.52, 3.23, 34.16], [-3.39, 5.1, 34.16], [-3.96, 3.62, 31.89], [-6.1, 1.74, 31.93], [-3.61, 0.78, 31.93], [-6.44, 4.54, 31.9], [-7.03, 3.13, 29.63], [-4.88, 4.87, 29.7], [-2.43, 3.8, 29.54], [-4.53, 2.09, 29.78]], "relaxed_positions_A": [[-6.6, 0.4, 7.35], [-9.83, 2.73, 7.09], [-8.3, 4.12, 7.7], [-5.94, 1.7, 8.04], [-7.07, 2.68, 8.76], [-4.98, 1.18, 9.29], [-8.99, 4.53, 9.71], [-9.17, 0.11, 10.41], [-7.54, 3.09, 10.91], [-6.39, 5.03, 11.21], [-8.26, 1.02, 11.41], [-6.1, 2.36, 12.56], [-8.69, 4.02, 12.59], [-6.82, 0.29, 12.99], [-5.17, 3.36, 13.46], [-6.1, 4.51, 14.17], [-9.17, 2.48, 14.63], [-7.54, 0.45, 15.1], [-8.46, 1.6, 15.81], [-6.82, 4.67, 16.28], [-4.94, 0.94, 16.68], [-7.54, 2.6, 16.71], [-5.4, 3.93, 17.94], [-7.99, 5.58, 17.97], [-6.12, 1.85, 18.37], [-9.19, 4.93, 18.84], [-9.41, 0.46, 19.55], [-8.48, 4.04, 20.02], [-6.84, 2.02, 20.48], [-7.76, 3.16, 21.19], [-5.42, 0.63, 21.66], [-8.96, 2.51, 22.06], [-6.84, 4.16, 22.09], [-9.41, 5.5, 23.19], [-6.53, 1.44, 23.51], [-5.36, 3.42, 23.74], [-7.78, 0.72, 24.25], [-8.64, 1.84, 25.06], [-8.01, 5.03, 25.2], [-5.75, 3.88, 25.87], [-7.0, 4.74, 26.48], [-9.37, 2.25, 27.15], [-7.64, 3.65, 27.54], [-5.95, 0.55, 27.12], [-1.88, 0.4, 7.35], [-5.11, 2.73, 7.09], [-3.58, 4.12, 7.7], [-1.22, 1.7, 8.04], [-2.35, 2.68, 8.76], [-0.27, 1.18, 9.29], [-4.28, 4.53, 9.71], [-4.45, 0.11, 10.41], [-2.83, 3.09, 10.91], [-1.68, 5.03, 11.21], [-3.54, 1.02, 11.41], [-1.38, 2.36, 12.56], [-3.97, 4.02, 12.59], [-2.1, 0.29, 12.99], [-0.45, 3.36, 13.46], [-1.38, 4.51, 14.17], [-4.46, 2.48, 14.63], [-2.82, 0.45, 15.1], [-3.74, 1.6, 15.81], [-2.1, 4.67, 16.28], [-0.22, 0.94, 16.68], [-2.82, 2.6, 16.71], [-0.68, 3.93, 17.94], [-3.27, 5.58, 17.97], [-1.4, 1.85, 18.37], [-4.47, 4.93, 18.84], [-4.7, 0.46, 19.55], [-3.76, 4.04, 20.02], [-2.12, 2.02, 20.48], [-3.04, 3.16, 21.19], [-0.7, 0.63, 21.66], [-4.24, 2.51, 22.06], [-2.12, 4.16, 22.09], [-4.66, 5.5, 23.17], [-1.81, 1.54, 23.43], [-0.64, 3.45, 23.77], [-3.06, 0.81, 24.17], [-3.92, 1.94, 24.95], [-3.17, 5.25, 25.18], [-0.99, 4.1, 25.94], [-2.3, 4.9, 26.51], [-4.65, 2.31, 27.03], [-3.07, 3.82, 27.44], [-1.44, 0.71, 27.35], [-11.32, 0.4, 7.35], [-0.39, 2.73, 7.09], [-13.02, 4.12, 7.7], [-10.65, 1.7, 8.04], [-11.79, 2.68, 8.76], [-9.7, 1.18, 9.29], [-13.71, 4.53, 9.71], [-13.89, 0.11, 10.41], [-12.26, 3.09, 10.91], [-11.11, 5.03, 11.21], [-12.97, 1.02, 11.41], [-10.81, 2.36, 12.56], [-13.41, 4.02, 12.59], [-11.53, 0.29, 12.99], [-9.89, 3.36, 13.46], [-10.81, 4.51, 14.17], [-13.89, 2.48, 14.63], [-12.25, 0.45, 15.1], [-13.18, 1.6, 15.81], [-11.53, 4.67, 16.28], [-9.66, 0.94, 16.68], [-12.25, 2.6, 16.71], [-10.11, 3.93, 17.94], [-12.71, 5.58, 17.97], [-10.83, 1.85, 18.37], [-13.91, 4.93, 18.84], [-14.13, 0.46, 19.55], [-13.19, 4.04, 20.02], [-11.55, 2.02, 20.48], [-12.48, 3.16, 21.19], [-10.13, 0.63, 21.66], [-13.68, 2.51, 22.06], [-11.55, 4.16, 22.09], [-14.14, 5.53, 23.21], [-11.29, 1.57, 23.41], [-10.02, 3.41, 23.75], [-12.5, 0.83, 24.19], [-13.38, 1.9, 25.06], [-12.5, 5.22, 25.06], [-10.58, 3.65, 25.89], [-11.69, 4.72, 26.36], [-14.15, 2.44, 27.13], [-12.63, 4.0, 27.46], [-10.42, 0.33, 27.25], [-0.97, 4.02, 40.89], [-12.31, 0.27, 40.91], [-0.62, 1.2, 40.91], [-12.66, 3.05, 40.93], [-13.23, 1.59, 38.71], [-1.9, 5.32, 38.71], [-13.57, 4.39, 38.7], [-1.54, 2.54, 38.71], [-12.02, 4.76, 36.44], [-14.14, 2.89, 36.44], [-11.67, 1.96, 36.44], [-13.8, 0.09, 36.44], [-0.93, 4.16, 34.17], [-12.26, 0.44, 34.19], [-0.58, 1.36, 34.18], [-12.59, 3.26, 34.19], [-13.18, 1.75, 31.99], [-1.85, 5.41, 31.85], [-13.47, 4.6, 31.94], [-1.54, 2.59, 31.86], [-2.04, 0.99, 29.58], [-14.09, 3.12, 29.84], [-11.65, 2.21, 29.69], [-13.65, 0.31, 29.76], [-10.17, 2.15, 40.89], [-8.06, 4.01, 40.91], [-10.52, 4.94, 40.91], [-7.71, 1.18, 40.93], [-8.98, 5.32, 38.71], [-11.1, 3.45, 38.71], [-8.62, 2.52, 38.7], [-10.74, 0.67, 38.71], [-7.07, 2.89, 36.44], [-9.19, 1.03, 36.44], [-6.72, 0.09, 36.44], [-9.54, 3.83, 36.44], [-10.14, 2.32, 34.18], [-8.0, 4.2, 34.18], [-10.48, 5.12, 34.18], [-7.65, 1.4, 34.2], [-8.9, 5.53, 31.97], [-11.05, 3.67, 31.89], [-8.57, 2.73, 31.94], [-10.73, 0.8, 31.88], [-11.94, 5.14, 29.24], [-9.1, 1.27, 29.79], [-6.63, 0.39, 29.67], [-9.59, 4.08, 29.74], [-5.22, 0.28, 40.89], [-3.11, 2.14, 40.91], [-5.57, 3.07, 40.91], [-3.46, 4.92, 40.93], [-4.02, 3.45, 38.71], [-6.15, 1.59, 38.71], [-3.67, 0.65, 38.7], [-6.49, 4.4, 38.71], [-2.12, 1.03, 36.44], [-4.94, 4.76, 36.44], [-2.47, 3.83, 36.44], [-4.59, 1.96, 36.44], [-5.18, 0.45, 34.19], [-3.05, 2.31, 34.17], [-5.52, 3.25, 34.18], [-3.39, 5.11, 34.18], [-3.96, 3.64, 31.92], [-6.12, 1.77, 31.93], [-3.61, 0.8, 31.94], [-6.45, 4.56, 31.91], [-7.07, 3.18, 29.63], [-4.9, 4.87, 29.72], [-2.45, 3.78, 29.54], [-4.55, 2.1, 29.79]], "largest_force_eV_per_A": 0.078}, "run_times": ["structure search with the learned potential PET-MAD and D3 (204 atoms): 616 s on 16 vCPUs (AMD EPYC).", "r²SCAN+rVV10 potentials and edges of a bulk crystal in our DFT code (11 atoms): 6 s on 16 vCPUs (AMD EPYC).", "HSE06 band edges of a bulk crystal in our DFT code (11 atoms): 8 s on 16 vCPUs (AMD EPYC).", "r²SCAN+rVV10 relaxation of a slab in our DFT code, 3 runs (72 to 204 atoms): 108 to 1,228 s each on 16 vCPUs (AMD EPYC).", "r²SCAN+rVV10 single point of a slab in our DFT code, 3 runs (72 to 204 atoms): 81 to 422 s each on 16 vCPUs (AMD EPYC)."]}